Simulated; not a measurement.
{"formula": "Ba3Rh7Si2", "space_group": "R-3m", "property": "Bader charges", "method": {"name": "r²SCAN, with Bader's analysis of the density", "program": "our DFT code", "known_error": "In our tests on over 100 crystals, our DFT code's and VASP's mean charges of an element differed by 0.01 e in the median, and by about 0.3 e at most, in perchlorates, where our DFT code's match a calculation with all the electrons."}, "notes": ["Sites are numbered by element in the order of the structure's list, and are given only where an element's atoms differ by 0.05 e or more.", "A Bader charge is not an oxidation state: in a salt it's usually smaller, and in an alloy it also counts how the atoms share the space.", "Our own script averages the atoms' charges, and gives any maximum of the density on a bond between two like atoms of a non-metal or metalloid to those atoms.", "Electrons between the atoms, as in an electride, count as an atom's unless the density has a maximum there."], "values": {"mean_charges_e": {"Ba": 1.15, "Rh": -0.77, "Si": 0.96}, "charges_of_unlike_sites_e": {"Ba1": 1.21, "Ba2": 1.12, "Rh1": -0.62, "Rh2": -0.79}, "mean_basin_volumes_Å3": {"Ba": 22.6, "Rh": 20.1, "Si": 10.2}}, "structure": {"cell": {"a": 5.756, "c": 23.891}, "sites": [["Ba", "3a", 0, 0, 0], ["Ba", "6c", 0, 0, 0.1421], ["Rh", "3b", 0, 0, 0.5], ["Rh", "18h", 0.1602, 0.8398, 0.4042], ["Si", "6c", 0, 0, 0.3309]], "relaxed_in": "r²SCAN", "starting_structure": "a guess, made by putting other elements into another crystal's structure, and relaxing or resizing it with learned potentials"}, "ground_state": {"method": "r²SCAN", "program": "our DFT code", "energy_above_hull_meV_per_atom": 0, "magnetic_order": "none"}, "run_times": {"this_property": ["Our DFT code, r²SCAN single point with Bader charges (12 atoms, 500 k-points): 45 s on 4 vCPUs (AMD EPYC)."]}}